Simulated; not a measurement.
{"formula": "FrCaP", "space_group": "P4/nmm", "property": "orbital make-up of the electronic states", "method": {"name": "r²SCAN+rVV10, with Löwdin's projections of the states", "program": "our DFT code", "known_error": "In our tests on 61 crystals, our DFT code and VASP agreed within 0.05 eV on a centre and 1 point on a share nine times in ten, but another choice of orbitals often changes a share by 10 to 60% of itself, and typically moves a centre by 0.1 eV, or by 0.3 for an early metal's d and 0.7 for a metal's p."}, "notes": ["Our DFT code projects the states on free atoms' orbitals, made orthogonal by Löwdin's method, and our own script averages over energy, so counts and shares are approximate.", "A shell's centre is the mean energy of the middle 80% of its filled states, over all its element's atoms, and its marks are the means around their 10% and 90% points. Its count includes its share of the bonds, so a formally empty shell has one too.", "Energies are from the valence-band top, and states are counted down to −17 eV. A shell may have gaps between its marks, so its centre is a mean and needn't be a level. Weight in a distant band can pull a mark far out, and the centre too.", "The shares of the highest filled and the lowest empty state are means over any states that are degenerate with them. Those within 0.3 eV can differ, since a flatter band nearby can outweigh that state.", "The empty d shell of Ca is projected on for the shares, and not for the counts.", "The d shell of Ca is wide enough to take in part of the neighbours' states, so its weight in the filled states can be too high.", "The values leave out spin–orbit coupling.", "The remaining notes are on the crystal's structure and ground state.", "Nearly all the compounds of Fr from which the hull is built are copies of like elements' compounds, so a missing competing phase is likelier than usual.", "The gap in r²SCAN+rVV10 is typically 20 to 30% too narrow, by our tests."], "caution": "Some of these results are doubtful; see the notes after them.", "values": {"filled_shells": {"P 3p": {"electrons_per_atom": 4.9, "centre_eV": -0.53, "lower_mark_eV": -1.3, "upper_mark_eV": -0.2}}, "shares_within_0.3_eV_of_the_valence_band_top_percent": {"P 3p": 80, "Ca 3d": 14, "the rest": 6}, "shares_within_0.3_eV_of_the_conduction_band_bottom_percent": {"Ca 3d": 15, "P 3p": 2, "the rest": 83}, "shares_of_the_highest_filled_state_percent": {"P 3p": 92, "Ca 3d": 1, "the rest": 7}, "shares_of_the_lowest_empty_state_percent": {"Ca 3d": 21, "the rest": 79}}, "structure": {"origin_choice": 2, "cell": {"a": 5.067, "c": 8.199}, "sites": [["Fr", "2c", 0.25, 0.25, 0.3732], ["Ca", "2a", 0.75, 0.25, 0], ["P", "2c", 0.25, 0.25, 0.83]], "relaxed_in": "r²SCAN+rVV10", "starting_structure": "a guess, made by putting other elements into another crystal's structure, with its cell estimated from like compounds, by learned potentials and a fit to DFT's volumes"}, "ground_state": {"method": "r²SCAN+rVV10", "program": "our DFT code", "energy_above_hull_meV_per_atom": 0, "magnetic_order": "none"}, "notes_on_the_results": {"notes": ["The rest of the states lies in shells that aren't named, such as most elements' outer s, or in no orbital, as between the atoms. At the conduction-band bottom it is so large that the named shells are a poor description. Most metals' empty p shells aren't projected on, so their neighbours' counts and shares take in part of that weight."]}, "run_times": {"this_property": ["Our DFT code, r²SCAN+rVV10 single point with density of states, 2 runs (6 atoms, 75 k-points, 847-point k-mesh for the density of states): 10 to 14 s each on 16 vCPUs (Intel Xeon).", "Of these, the runs added for the analysis of the shells (methods run: r²SCAN+rVV10) used 2.7 vCPU-minutes.", "Of these, the runs added for the analysis of the band edges (methods run: r²SCAN+rVV10) used 3.7 vCPU-minutes.", "A calculation may also rest on runs that weren't added for it."]}}